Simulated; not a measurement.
{"formula": "BeCN2", "space_group": "I-42d", "property": "band gap", "method": {"name": "HSE06, without phonons or spin–orbit coupling, but for the values that name the coupling", "program": "dft"}, "notes": ["HSE06's band edges were sought on its k-mesh, at points where the ground state's bands lie at or near their edges, and where its own levels pointed to a narrower gap. So a place that symmetry doesn't fix is usually taken from those bands, and is only rough.", "Coordinates of k are in the reciprocal axes of the conventional cell."], "caution": "The crystal's structure or ground state is in some doubt; see the notes after the results.", "structure": {"cell": {"a": 7.723, "c": 5.052}, "sites": [["Be", "8d", 0.0525, 0.25, 0.125], ["C", "8d", 0.5624, 0.25, 0.125], ["N", "16e", 0.0708, 0.6977, 0.3977]], "relaxed_in": "r²SCAN", "starting_structure": "a guess, made by putting other elements into another crystal's structure, and relaxing or resizing it with learned potentials"}, "values": {"band_gap_eV": 5.8, "gap_type": "indirect", "valence_top_at": "near k = (0, 0, 0.4)", "conduction_bottom_at": "near k = (0, 0, 0.32)", "least_direct_gap_eV": 5.85, "least_direct_gap_at": "near k = (0, 0, 0.37)", "band_gap_with_spin_orbit_eV": 5.8}, "ground_state": {"method": "r²SCAN", "program": "dft", "energy_above_hull_meV_per_atom": 61, "band_gap_eV": 4.89, "magnetic_order": "none"}, "notes_on_the_results": {"notes": ["At their nearest, the two edges' k-points lie 0.10 Å⁻¹ apart.", "Spin–orbit coupling doesn't change the gap in r²SCAN on this structure, and so is taken not to change HSE06's.", "The remaining notes are on the crystal's structure and ground state.", "The crystal lies 61 meV per atom above another structure of this formula, one from our own calculations in space group Cmc2_1."], "on_the_method": {"known_error": "In our tests on crystals other than halides to which it gave 4 to 6 eV, HSE06 missed 14 measured band gaps by 0.4 eV on average, nearly always too narrow, and 28 edges of absorption by as much, either way."}}, "run_times": {"this_property": ["HSE06 single point with band energies (16 atoms, 45 k-points, bands at 3 k-points): 17 s on 16 vCPUs (AMD EPYC).", "r²SCAN+SOC single point with band energies (16 atoms, 81 k-points, with a search for the band edges): 46 s on 16 vCPUs (AMD EPYC).", "Together these used 17 vCPU-minutes.", "Of these, the runs added for a study of the band edges with spin–orbit coupling used 12 vCPU-minutes."]}}